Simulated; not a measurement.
{"material": "P6₃/mcm Hf₅Si₃(0001) on P-3m1 CaZn₂P₂(0001)", "family": "metals on semiconductors and insulators", "design": {"substrate": "CaZn2P2", "film": "Hf5Si3", "fit": 1}, "method": "One abrupt interface between two stoichiometric slabs in vacuum, at 0 K, with the film strained to the substrate. Indices are on the axes of each space group's standard setting. Each crystal was relaxed beforehand in r²SCAN+rVV10 in VASP. The learned potential PET-MAD ranked its faces and endings, and with D3 chose the arrangement, and but for magnetic metals and some other magnets set the film's thinning and inner displacements and each slab's far face, which DFT holds as they are. r²SCAN+rVV10 in our DFT code (PAW, 480 eV, dipole correction) relaxed up to 6 Å on each side of the interface, and the same atoms of each slab alone, for up to three pairs of endings. The values are those of the pair with the highest work of separation less the cost of its two cuts, which is the potential's less what the bare slabs gain in DFT. Band edges are those of the unstrained bulk crystals in HSE06, plus any spin–orbit shift from r²SCAN in VASP, lined up by the atoms' potentials in each slab's middle, and followed to the interface along any field there.", "check_against_measurements": {"summary": "The barriers were compared with published measurements on 249 pairs, whatever face was measured and with a pair's two barriers related by its measured gap, and were 0.45 eV off for electrons and 0.53 for holes (root mean square), with the largest misses on wide gaps. Their differences between two substrates under one metal beat predicting none, though for electrons only narrowly without the gaps of over 5 eV, but those between two metals on one substrate didn't: they were 0.44 eV off against 0.38, though 70% of those measured at 0.2 eV or more had the right sign. The works were compared with those of 62 pairs, mostly from liquid drops on ceramics or glass and then raised by 28% (the median by which the solid metals' calculated surface energies exceed their liquids' measured surface tensions), and were 0.76 J/m² too high on average, most of all on nitrides, SiC and diamond, and their differences were worse than predicting none (1.04 against 0.54 J/m²). The dipole is unchecked. Where two metals' barriers were calculated to differ by 0.65 eV or more, the measured difference was typically a third of that, so a ranking of metals is the calculation's, and may not hold in real contacts. The 25 electron barriers that were calculated at 0.6 eV or less, with 1.5 eV or more for holes, were 0.5 eV too low on average. About a fifth of the library was added after this comparison: most of its magnets, ordered alloys and semimetals, every crystal of over 24 atoms, and those with Pr, Nd or a noble gas. Eleven electron barriers with those metals, seven of them Cr's, were then 0.77 eV off, or 0.43 without Cr on BN, which was 2.2 eV too low. Three more were stopped unfinished.", "properties": {"electron barrier": {"bar": "missed, with an error in a change of substrate of 0.63 eV, against a bar of 0.40 and 1.31 for predicting no change", "least_change_taken_as_resolved": "0.65 eV"}, "hole barrier": {"bar": "missed, with an error in a change of substrate of 0.80 eV, against a bar of 0.40 and 1.71 for predicting no change", "least_change_taken_as_resolved": "0.8 eV"}}, "failed": {"a barrier's change between two metals on one substrate": "an error of 0.44 eV, against a bar of 0.40 and 0.38 for predicting no change", "work of separation": "an error in a change of 1.04 J/m², against a bar of 0.45 and 0.54 for predicting no change"}}, "known_limit": "Against measurements of liquid metals on crystals with a gap, this method's works of separation did worse than predicting no change. They are those of ideal, clean faces, and can be many times the measured ones, above all on diamond, SiC and nitrides.", "warnings": ["Nothing tests how far the two crystals would react in time, or whether this interface could be grown. Other faces, endings or oxygen contents can give very different values."], "substrate": {"formula": "CaZn2P2", "space_group": "P-3m1", "lattice_lengths_A": [4.004, 4.004, 6.79], "face": "(0001)", "cells_in_the_ending": 1, "outer_planes_before_relaxing": "Zn, P at 0.7 Å, Ca at 2.5 Å", "on_the_relaxed_bare_face": "each element's outermost atom lies at a depth of 0.0 Å for Zn, 0.4 Å for P and 2.3 Å for Ca", "hse06_gap_eV": 1.5, "r2scan_rvv10_gap_without_spin_orbit_coupling_eV": 1.08, "spin_orbit_coupling_included": true, "bare_ionisation_energy_eV": 4.84, "bare_electron_affinity_eV": 3.34}, "film": {"formula": "Hf5Si3", "space_group": "P6_3/mcm", "lattice_lengths_A": [7.846, 7.846, 5.456], "face": "(0001)", "cells_in_the_ending": 1, "outer_planes_before_relaxing": "Hf₂, Hf₃Si₃ at 1.4 Å, Hf₂ at 2.7 Å", "on_the_relaxed_bare_face": "each element's outermost atom lies at a depth of 0.0 Å for Hf and 1.2 Å for Si", "note": "The lattice lengths are the unstrained crystal's, and the bare levels the strained film's.", "bare_work_function_eV": 3.2}, "fit": "1 cell of Hf₅Si₃(0001) on 4 of CaZn₂P₂(0001), with [2-1-10] along [11-20], in 55.5 Å² and 120 atoms; the film is strained by +2.1% and +2.1% in the plane and −0.8% along its normal", "values": {"electron_barrier_eV": 0.51, "hole_barrier_eV": 0.98, "work_of_separation_J_per_m2": 2.31, "shortest_distance_across_A": 2.5, "interface_dipole_eV": -0.66}, "standard_errors": {"work_of_separation_J_per_m2": 0.04, "electron_barrier_eV": 0.09, "hole_barrier_eV": 0.09, "interface_dipole_eV": 0.04, "shortest_distance_across_A": 0.03}, "definitions": {"electron_barrier_eV": "The substrate's conduction edge less the Fermi level.", "hole_barrier_eV": "The Fermi level less the substrate's valence edge.", "work_of_separation_J_per_m2": "The energy to part the interface into two relaxed slabs, with the film still strained.", "shortest_distance_across_A": "The shortest distance between an atom of the substrate and one of the film.", "interface_dipole_eV": "How far joining raises the film's levels against the substrate's, from where a common vacuum level puts them.", "standard_errors": "Rough allowances for tied endings, a field in a slab, charge in r²SCAN's bands or a semimetal's gap on the k-mesh. They aren't statistical, and leave out the method's own error."}, "search": ["the learned potential PET-MAD, with D3's dispersion, relaxed 32 placings of 3 pairs of endings, and has a work of separation of 2.33 J/m² for this one", "CaZn₂P₂ ends, before relaxing and in one cell of its face, in Zn, P at 0.7 Å, Ca at 2.5 Å", "Hf₅Si₃ ends, before relaxing and in one cell of its face, in Hf₂, Hf₃Si₃ at 1.4 Å, Hf₂ at 2.7 Å"], "other_endings": ["in the same DFT with Hf₅Si₃ ending in Hf, Hf₃Si₃ at 1.4 Å, Hf₂ at 2.7 Å (the cut goes through a plane of Hf₂, and leaves it partly filled, with Hf), which ranks 0.15 J/m² behind: electron barrier 0.70 eV, hole barrier 0.79 eV, dipole −0.73 eV and work of separation 2.23 J/m², with a bare work function of 3.31 eV for Hf₅Si₃ and Si–Zn nearest across (its joined cell's furthest atom, of Zn, moved 0.50 Å)", "in the same DFT with Hf₅Si₃ ending in Hf₃Si₃, Hf₂ at 1.4 Å, Hf₃Si₃ at 2.7 Å, which ranks 0.63 J/m² behind: electron barrier 1.00 eV, hole barrier 0.49 eV, dipole −0.09 eV and work of separation 1.66 J/m², with a bare work function of 4.25 eV for Hf₅Si₃ and Si–Zn nearest across (its joined cell's furthest atom, of Zn, moved 0.27 Å)", "another pair of endings ties with the first, in this ranking or in the potential's alone, so its values could have come first"], "bonding": "shortest distance across 2.50 Å (Hf–P, the film's atom first); contacts within 1.17 times their covalent radii and 0.7 Å of both atoms' shortest: Hf–P 7.2 per nm² at 2.50–2.89 Å, Hf–Zn 16.2 per nm² at 2.72–2.98 Å", "structure": {"cell_A": [[8.007, 0.0, 0.0], [-4.004, 6.935, 0.0], [0.0, 0.0, 51.84]], "symbols": "Zn P Ca P Zn Zn P Ca P Zn Zn P Ca P Zn Zn P Ca P Zn Zn P Ca P Zn Zn P Ca P Zn Zn P Ca P Zn Zn P Ca P Zn Zn P Ca P Zn Zn P Ca P Zn Zn P Ca P Zn Zn P Ca P Zn Zn P Ca P Zn Zn P Ca P Zn Zn P Ca P Zn Zn P Ca P Zn Hf Hf Hf Si Si Si Hf Hf Hf Hf Hf Si Si Si Hf Hf Hf Hf Hf Si Si Si Hf Hf Hf Hf Hf Si Si Si Hf Hf Hf Hf Hf Si Si Si Hf Hf", "substrate_atoms": 80, "positions_from_the_learned_potential_A": [[2.0, 1.16, 6.68], [-0.0, 2.31, 7.03], [4.0, 6.93, 8.95], [2.0, 1.16, 10.72], [0.0, 2.31, 11.41], [2.0, 1.16, 13.22], [0.0, 2.31, 13.93], [0.0, 0.0, 15.71], [2.0, 1.16, 17.5], [0.0, 2.31, 18.2], [2.0, 1.16, 20.01], [0.0, 2.31, 20.72], [0.0, 0.0, 22.5], [2.0, 1.16, 24.29], [0.0, 2.31, 24.99], [2.0, 1.16, 26.8], [-0.0, 2.31, 27.52], [3.93, 6.88, 29.26], [2.0, 1.15, 30.76], [0.07, 2.29, 31.64], [-0.0, 4.62, 6.68], [-2.0, 5.78, 7.03], [6.0, 3.47, 8.95], [-0.0, 4.62, 10.72], [-2.0, 5.78, 11.41], [0.0, 4.62, 13.22], [-2.0, 5.78, 13.93], [-2.0, 3.47, 15.71], [0.0, 4.62, 17.5], [-2.0, 5.78, 18.2], [0.0, 4.62, 20.01], [-2.0, 5.78, 20.72], [-2.0, 3.47, 22.5], [0.0, 4.62, 24.29], [-2.0, 5.78, 24.99], [0.0, 4.62, 26.8], [-2.01, 5.77, 27.52], [6.0, 3.47, 29.31], [-0.01, 4.66, 31.22], [-2.01, 5.85, 31.65], [6.0, 1.16, 6.68], [4.0, 2.31, 7.03], [-0.0, 6.93, 8.95], [6.01, 1.16, 10.72], [4.0, 2.31, 11.41], [6.01, 1.16, 13.22], [4.0, 2.31, 13.93], [4.0, 0.0, 15.71], [6.01, 1.16, 17.5], [4.0, 2.31, 18.2], [6.01, 1.16, 20.01], [4.0, 2.31, 20.72], [4.0, 0.0, 22.5], [6.01, 1.16, 24.29], [4.0, 2.31, 24.99], [6.01, 1.16, 26.8], [4.0, 2.31, 27.51], [0.08, 6.9, 29.25], [6.05, 1.14, 31.26], [3.94, 2.27, 31.65], [4.0, 4.62, 6.68], [2.0, 5.78, 7.03], [2.0, 3.47, 8.95], [4.0, 4.62, 10.72], [2.0, 5.78, 11.41], [4.0, 4.62, 13.22], [2.0, 5.78, 13.93], [2.0, 3.47, 15.71], [4.0, 4.62, 17.5], [2.0, 5.78, 18.2], [4.0, 4.62, 20.01], [2.0, 5.78, 20.72], [2.0, 3.47, 22.5], [4.0, 4.62, 24.29], [2.0, 5.78, 24.99], [4.0, 4.62, 26.8], [2.0, 5.78, 27.49], [2.0, 3.55, 29.25], [3.98, 4.59, 31.23], [2.0, 5.77, 32.31], [0.06, 5.77, 45.08], [6.97, 0.51, 45.09], [2.96, 4.1, 45.08], [-2.92, 5.77, 45.16], [0.45, 3.09, 45.16], [4.46, 1.51, 45.16], [6.0, 3.46, 44.1], [2.0, 1.15, 44.1], [4.02, 5.77, 42.5], [0.98, 4.01, 42.5], [4.99, 0.59, 42.5], [-1.14, 5.77, 42.56], [-0.44, 1.55, 42.56], [3.56, 3.05, 42.56], [2.0, 1.14, 41.23], [6.0, 3.46, 41.23], [-0.03, 5.77, 39.84], [7.02, 0.59, 39.84], [3.01, 4.01, 39.84], [-2.89, 5.77, 39.84], [0.43, 3.06, 39.84], [4.44, 1.54, 39.84], [6.0, 3.46, 38.49], [2.0, 1.15, 38.49], [4.02, 5.77, 37.14], [0.99, 4.02, 37.14], [4.99, 0.58, 37.14], [-1.12, 5.75, 37.13], [-0.46, 1.54, 37.12], [3.57, 3.07, 37.13], [2.0, 1.15, 35.86], [6.0, 3.46, 35.74], [-0.02, 5.75, 34.46], [6.99, 0.59, 34.44], [3.03, 4.04, 34.44], [-2.84, 5.79, 34.42], [0.43, 3.02, 34.43], [4.4, 1.58, 34.43], [6.01, 3.46, 32.96], [2.0, 1.15, 33.26]], "relaxed_positions_A": [[2.0, 1.16, 6.68], [-0.0, 2.31, 7.03], [4.0, 6.93, 8.95], [2.0, 1.16, 10.72], [0.0, 2.31, 11.41], [2.0, 1.16, 13.22], [0.0, 2.31, 13.93], [0.0, 0.0, 15.71], [2.0, 1.16, 17.5], [0.0, 2.31, 18.2], [2.0, 1.16, 20.01], [0.0, 2.31, 20.72], [0.0, 0.0, 22.5], [2.0, 1.16, 24.29], [0.0, 2.31, 24.99], [2.0, 1.16, 26.8], [0.0, 2.31, 27.51], [3.94, 6.89, 29.26], [2.0, 1.15, 30.77], [0.06, 2.27, 31.61], [-0.0, 4.62, 6.68], [-2.0, 5.78, 7.03], [6.0, 3.47, 8.95], [-0.0, 4.62, 10.72], [-2.0, 5.78, 11.41], [0.0, 4.62, 13.22], [-2.0, 5.78, 13.93], [-2.0, 3.47, 15.71], [0.0, 4.62, 17.5], [-2.0, 5.78, 18.2], [0.0, 4.62, 20.01], [-2.0, 5.78, 20.72], [-2.0, 3.47, 22.5], [0.0, 4.62, 24.29], [-2.0, 5.78, 24.99], [0.0, 4.62, 26.8], [-2.0, 5.77, 27.51], [6.0, 3.46, 29.31], [-0.03, 4.65, 31.27], [-2.04, 5.87, 31.68], [6.0, 1.16, 6.68], [4.0, 2.31, 7.03], [-0.0, 6.93, 8.95], [6.01, 1.16, 10.72], [4.0, 2.31, 11.41], [6.01, 1.16, 13.22], [4.0, 2.31, 13.93], [4.0, 0.0, 15.71], [6.01, 1.16, 17.5], [4.0, 2.31, 18.2], [6.01, 1.16, 20.01], [4.0, 2.31, 20.72], [4.0, 0.0, 22.5], [6.01, 1.16, 24.29], [4.0, 2.31, 24.99], [6.01, 1.16, 26.8], [4.01, 2.31, 27.5], [0.06, 6.88, 29.27], [6.04, 1.12, 31.23], [3.96, 2.22, 31.63], [4.0, 4.62, 6.68], [2.0, 5.78, 7.03], [2.0, 3.47, 8.95], [4.0, 4.62, 10.72], [2.0, 5.78, 11.41], [4.0, 4.62, 13.22], [2.0, 5.78, 13.93], [2.0, 3.47, 15.71], [4.0, 4.62, 17.5], [2.0, 5.78, 18.2], [4.0, 4.62, 20.01], [2.0, 5.78, 20.72], [2.0, 3.47, 22.5], [4.0, 4.62, 24.29], [2.0, 5.78, 24.99], [4.0, 4.62, 26.8], [2.0, 5.77, 27.49], [2.0, 3.54, 29.27], [3.98, 4.57, 31.26], [2.0, 5.77, 32.33], [0.06, 5.8, 45.13], [6.98, 0.54, 45.14], [2.97, 4.12, 45.13], [-2.91, 5.8, 45.21], [0.45, 3.12, 45.21], [4.46, 1.54, 45.21], [6.0, 3.48, 44.15], [2.0, 1.17, 44.15], [4.02, 5.8, 42.55], [0.98, 4.04, 42.55], [4.99, 0.62, 42.55], [-1.14, 5.8, 42.61], [-0.44, 1.57, 42.61], [3.57, 3.08, 42.61], [2.0, 1.17, 41.28], [6.0, 3.48, 41.28], [-0.03, 5.8, 39.89], [7.02, 0.62, 39.89], [3.01, 4.04, 39.89], [-2.88, 5.79, 39.89], [0.43, 3.09, 39.89], [4.44, 1.57, 39.89], [6.0, 3.48, 38.54], [2.0, 1.17, 38.54], [4.03, 5.8, 37.19], [1.01, 4.06, 37.2], [4.98, 0.63, 37.2], [-1.11, 5.78, 37.18], [-0.45, 1.59, 37.15], [3.58, 3.11, 37.18], [2.02, 1.17, 35.9], [5.99, 3.5, 35.75], [-0.03, 5.77, 34.5], [6.99, 0.61, 34.5], [3.04, 4.04, 34.53], [-2.87, 5.84, 34.4], [0.45, 3.04, 34.47], [4.4, 1.56, 34.41], [6.01, 3.44, 32.95], [1.98, 1.19, 33.27]], "largest_force_eV_per_A": 0.019}, "run_times": ["structure search with the learned potential PET-MAD and D3 (120 atoms): 161 s on 16 vCPUs (Intel Xeon).", "r²SCAN+rVV10 potentials and edges of a bulk crystal in our DFT code (5 atoms): 6 s on 16 vCPUs (AMD EPYC).", "HSE06 band edges of a bulk crystal in our DFT code (5 atoms): 8 s on 16 vCPUs (AMD EPYC).", "r²SCAN+rVV10 relaxation of a slab in our DFT code, 7 runs (40 to 120 atoms): 62 to 557 s each on 16 vCPUs (Intel Xeon).", "r²SCAN+rVV10 single point of a slab in our DFT code, 3 runs (120 atoms): 327 to 498 s each on 60 vCPUs (AMD EPYC, Intel Xeon).", "r²SCAN+rVV10 single point of a slab in our DFT code, 4 runs (40 to 80 atoms): 58 to 300 s each on 16 vCPUs (AMD EPYC, Intel Xeon)."]}